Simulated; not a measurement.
{"series": "A film of polar (Pca2₁) ZrO₂ (001), 8 cation planes thick, at the polar bulk's lattice, between Co-ended CoSi₂(001) electrodes, polarised upwards, with one O moved from the film's outermost layer into the electrode", "what_changes": "the defect's depth, from the bottom", "about": "These values are gathered from the members' own records, and the series may have further members that aren't given here. A pair of members is compared in the methods that have both. The methods disagree on it if two put it in opposite orders, each by more than any stated margin, and it's otherwise too close to tell if one is within that margin. Signs are counted likewise. A percentage is null where the mean size is within the margin. Agreement between methods doesn't show that they're right.", "quantities": [{"quantity": "the energy to make the defect, in eV", "methods_and_checks": ["Each is a shorted, periodic stack at 0 K, relaxed in r²SCAN+rVV10 in VASP from one domain, with interfaces that the learned potential PET-MAD proposed. The other methods are single points on that structure. The electrodes are strained onto the film, by amounts and in cells that can differ between members. An alloy is one ordered arrangement. A stack with an electrode of pure Fe, Co or Ni has collinear spin, and any other has no spin, even if it's magnetic. A defect can trade electrons with the electrodes, and a charged one is then a sheet of charge, which can cost more than a dilute one would. Against measurements of which electrode takes more oxygen from Hf₀.₅Zr₀.₅O₂, three of four pairs are in the right order, which just misses our mark. TiN rightly comes before RuO₂, Mo and Pt, but W wrongly comes after Pt, by 0.3 eV (9%). Faces of nearly the same energy can have very different barriers, and the search can miss a lower one. Between HfO₂, Hf₀.₅Zr₀.₅O₂ and ZrO₂ on one electrode, beyond the usual shift between those films, 30% of the barriers differed by over 0.25 eV (14% of their mean), and the worst by 2.5 eV, which can reverse the change on switching. So such a difference may come from the face that was found, and not from the film or electrode."], "members": [{"member": "at the bottom face", "note": "There is one in 53 Å², and the emptied site is -1.3 Å above the bottom cation plane and the atom is -3.2 Å above the bottom cation plane. It has doubts on a distorted electrode.", "r²SCAN+rVV10": 2.55, "PBEsol": 2.33, "LDA": 2.18, "RPBE": 2.76}, {"member": "at the top face", "note": "There is one in 53 Å², and the emptied site is 17.5 Å above the bottom cation plane and the atom is 21.9 Å above the bottom cation plane.", "r²SCAN+rVV10": 3.46, "PBEsol": 3.21, "LDA": 3.25, "RPBE": 3.11}], "agreement": {"margin": 0.05, "all methods": {"on_each_member's_sign": {"agree": 2, "disagree": 0}, "on_each_pair's_order": {"agree": 1, "disagree": 0}}, "PBEsol against r²SCAN+rVV10": {"on_each_member's_sign": {"agree": 2, "disagree": 0}, "on_each_pair's_order": {"agree": 1, "disagree": 0}, "mean_difference": -0.235, "mean_absolute_difference_as_percent_of_the_mean_size": 7.8, "mean_absolute_difference_in_changes_between_members_as_percent_of_their_mean_size": 3.3}, "LDA against r²SCAN+rVV10": {"on_each_member's_sign": {"agree": 2, "disagree": 0}, "on_each_pair's_order": {"agree": 1, "disagree": 0}, "mean_difference": -0.29, "mean_absolute_difference_as_percent_of_the_mean_size": 9.7, "mean_absolute_difference_in_changes_between_members_as_percent_of_their_mean_size": 17.6}, "RPBE against r²SCAN+rVV10": {"on_each_member's_sign": {"agree": 2, "disagree": 0}, "on_each_pair's_order": {"agree": 1, "disagree": 0}, "mean_difference": -0.07, "mean_absolute_difference_as_percent_of_the_mean_size": 9.3, "mean_absolute_difference_in_changes_between_members_as_percent_of_their_mean_size": 61.5}}}]}